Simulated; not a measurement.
{"material": "P-3m1 SnSe₂(0001) on P-3m1 Ge₂Sb₂Te₅(0001)", "family": "junctions of semiconductors and insulators", "design": {"substrate": "Ge2Sb2Te5", "film": "SnSe2", "fit": 1}, "method": "One abrupt interface between two stoichiometric slabs in vacuum, at 0 K, with the film strained to the substrate. Indices are on the axes of each space group's standard setting. Each crystal was relaxed beforehand in r²SCAN+rVV10 in VASP. The learned potential PET-MAD ranked its faces and endings, and with D3 chose the arrangement, and but for magnetic metals and some other magnets set the film's thinning and inner displacements and each slab's far face, which DFT holds as they are. r²SCAN+rVV10 in our DFT code (PAW, 480 eV, dipole correction) relaxed up to 6 Å on each side of the interface, and the same atoms of each slab alone, for up to three pairs of endings. The values are those of the pair with the highest work of separation less the cost of its two cuts, which is the potential's less what the bare slabs gain in DFT. Band edges are those of the unstrained bulk crystals in HSE06, plus any spin–orbit shift from r²SCAN in VASP, lined up by the atoms' potentials in each slab's middle, and followed to the interface along any field there.", "check_against_measurements": {"summary": "The valence offsets were compared with published measurements on 103 pairs, whatever face was measured, and the conduction offsets on 40, many of them derived from measured gaps. They were 0.91 and 0.93 eV off (root mean square). Half of the valence offsets were within 0.38 eV, but 19 missed by over 1 eV, and the worst by 3.9 eV. Sorted afterwards, those with a face that is said to be made neutral by a partly filled plane, or with a warning of a field, did no better than predicting no change, and those with a gap of over 6 eV were about 1.2 eV off. The work and the dipole are unchecked. About a fifth of the library was added after this comparison: most of its magnets, ordered alloys and semimetals, every crystal of over 24 atoms, and those with Pr, Nd or a noble gas.", "properties": {"valence offset": {"bar": "missed, with a mean error in a change of 0.92 eV, against a bar of 0.35 and 1.76 for predicting no change", "least_change_taken_as_resolved": "0.95 eV"}, "conduction offset": {"bar": "missed, with a mean error in a change of 0.70 eV, against a bar of 0.35 and 1.42 for predicting no change", "least_change_taken_as_resolved": "0.95 eV"}}}, "warnings": ["Spin–orbit coupling may close or invert Ge₂Sb₂Te₅'s gap, which these edges don't allow for, so they may be out by a few tenths of an eV.", "Ge₂Sb₂Te₅ is a small ordered cell, which stands for a crystal whose mixed atoms are usually disordered. Its gap and band edges may differ from a random one's by a few tenths of an eV.", "Nothing tests how far the two crystals would react in time, or whether this interface could be grown. Other faces, endings or oxygen contents can give very different values."], "caution": "Some of these results are doubtful; see the notes after them.", "substrate": {"formula": "Ge2Sb2Te5", "space_group": "P-3m1", "lattice_lengths_A": [4.243, 4.243, 17.33], "face": "(0001)", "cells_in_the_ending": 1, "outer_planes_before_relaxing": "Te, Sb at 1.7 Å", "on_the_relaxed_bare_face": "each element's outermost atom lies at a depth of 0.0 Å for Te, 1.7 Å for Sb and 5.4 Å for Ge", "hse06_gap_eV": 0.33, "r2scan_rvv10_gap_without_spin_orbit_coupling_eV": 0.37, "spin_orbit_coupling_included": true, "bare_ionisation_energy_eV": 4.66, "bare_electron_affinity_eV": 4.33}, "film": {"formula": "SnSe2", "space_group": "P-3m1", "lattice_lengths_A": [3.835, 3.835, 6.22], "face": "(0001)", "cells_in_the_ending": 1, "outer_planes_before_relaxing": "Se, Sn at 1.6 Å", "on_the_relaxed_bare_face": "each element's outermost atom lies at a depth of 0.0 Å for Se and 1.6 Å for Sn", "note": "The lattice lengths are the unstrained crystal's, and the bare levels the strained film's.", "hse06_gap_eV": 1.27, "r2scan_rvv10_gap_without_spin_orbit_coupling_eV": 0.89, "spin_orbit_coupling_included": true, "bare_ionisation_energy_eV": 6.26, "bare_electron_affinity_eV": 4.99}, "fit": "4 cells of SnSe₂(0001) on 3 of Ge₂Sb₂Te₅(0001), with [2-1-10] along [1-100], in 46.8 Å² and 102 atoms; the film is strained by −4.2% and −4.2% in the plane and +4.1% along its normal", "values": {"valence_offset_eV": -1.12, "conduction_offset_eV": -0.19, "work_of_separation_J_per_m2": 0.26, "shortest_distance_across_A": 3.62, "interface_dipole_eV": 0.48, "alignment": "staggered (type II), with the lower conduction edge in SnSe₂ and the higher valence edge in Ge₂Sb₂Te₅"}, "standard_errors": {"valence_offset_eV": 0.2, "conduction_offset_eV": 0.2, "interface_dipole_eV": 0.2}, "definitions": {"valence_offset_eV": "The film's valence edge less the substrate's.", "conduction_offset_eV": "The film's conduction edge less the substrate's.", "work_of_separation_J_per_m2": "The energy to part the interface into two relaxed slabs, with the film still strained.", "shortest_distance_across_A": "The shortest distance between an atom of the substrate and one of the film.", "interface_dipole_eV": "How far joining raises the film's levels against the substrate's, from where a common vacuum level puts them.", "standard_errors": "Rough allowances for tied endings, a field in a slab, charge in r²SCAN's bands or a semimetal's gap on the k-mesh. They aren't statistical, and leave out the method's own error."}, "search": ["the learned potential PET-MAD, with D3's dispersion, relaxed 32 placings, and has a work of separation of 0.29 J/m² for this one", "Ge₂Sb₂Te₅ ends, before relaxing and in one cell of its face, in Te, Sb at 1.7 Å", "SnSe₂ ends, before relaxing and in one cell of its face, in Se, Sn at 1.6 Å"], "other_endings": [], "bonding": "shortest distance across 3.62 Å (Se–Te, the film's atom first); contacts within 1.17 times their covalent radii and 0.7 Å of both atoms' shortest: none", "structure": {"cell_A": [[0.0, 7.35, 0.0], [-6.365, -3.675, 0.0], [0.0, 0.0, 71.68]], "symbols": "Te Sb Te Ge Te Ge Te Sb Te Te Sb Te Ge Te Ge Te Sb Te Te Sb Te Ge Te Ge Te Sb Te Te Sb Te Ge Te Ge Te Sb Te Te Sb Te Ge Te Ge Te Sb Te Te Sb Te Ge Te Ge Te Sb Te Se Sn Se Se Sn Se Se Sn Se Se Sn Se Se Sn Se Se Sn Se Se Sn Se Se Sn Se Se Sn Se Se Sn Se Se Sn Se Se Sn Se Se Sn Se Se Sn Se Se Sn Se Se Sn Se", "substrate_atoms": 54, "positions_from_the_learned_potential_A": [[-2.12, 1.23, 7.09], [-4.24, 0.0, 8.79], [-4.24, 2.45, 10.81], [-2.12, 1.22, 12.47], [-4.24, -0.0, 14.19], [-4.24, 2.45, 15.91], [-2.12, 1.22, 17.57], [-4.24, -0.0, 19.6], [-4.24, 2.45, 21.3], [-2.12, 1.22, 24.41], [-4.24, -0.0, 26.11], [-4.24, 2.45, 28.14], [-2.12, 1.22, 29.8], [-4.24, -0.0, 31.52], [-4.24, 2.45, 33.24], [-2.12, 1.22, 34.88], [-4.25, -0.0, 36.92], [-4.22, 2.47, 38.62], [-4.24, -2.45, 7.09], [-6.36, -3.67, 8.79], [-6.36, -1.22, 10.81], [-4.24, -2.45, 12.47], [0.0, 0.0, 14.19], [0.0, 2.45, 15.91], [-4.24, -2.45, 17.57], [0.0, 0.0, 19.6], [0.0, 2.45, 21.3], [-4.24, -2.45, 24.41], [0.0, 0.0, 26.11], [0.0, 2.45, 28.14], [-4.24, -2.45, 29.8], [0.0, 0.0, 31.52], [0.0, 2.45, 33.24], [-4.26, -2.44, 34.88], [-0.0, 7.35, 36.92], [-0.04, 2.47, 38.6], [-6.36, 1.23, 7.09], [-2.12, 3.68, 8.79], [-2.12, -1.22, 10.81], [-6.36, 1.22, 12.47], [-2.12, 3.67, 14.19], [-2.12, 6.12, 15.91], [-6.36, 1.22, 17.57], [-2.12, 3.67, 19.6], [-2.12, 6.12, 21.3], [-6.36, 1.22, 24.41], [-2.12, 3.67, 26.11], [-2.12, 6.12, 28.14], [-6.36, 1.22, 29.8], [-2.12, 3.67, 31.52], [-2.12, 6.12, 33.24], [-6.36, 1.23, 34.88], [-2.13, 3.67, 36.9], [-2.13, 6.09, 38.61], [-1.19, 5.56, 64.59], [-3.31, -1.79, 62.97], [-2.25, 0.05, 61.34], [-1.19, 5.57, 58.16], [-3.31, -1.78, 56.54], [-2.25, 0.06, 54.9], [-1.19, 5.57, 51.68], [-3.31, -1.78, 50.06], [-2.25, 0.06, 48.43], [-1.19, 5.57, 45.26], [-3.29, -1.77, 43.64], [-2.25, 0.09, 42.01], [-1.19, 1.89, 64.59], [-3.31, 1.89, 62.97], [-2.25, 3.73, 61.34], [-1.19, 1.89, 58.16], [-3.31, 1.9, 56.54], [-2.25, 3.73, 54.9], [-1.19, 1.89, 51.68], [-3.31, 1.9, 50.06], [-2.25, 3.73, 48.43], [-1.19, 1.9, 45.25], [-3.32, 1.91, 43.63], [-2.24, 3.74, 41.99], [-4.37, 3.73, 64.59], [-0.13, 0.05, 62.97], [-5.43, -1.79, 61.34], [-4.37, 3.73, 58.16], [-0.13, 0.06, 56.54], [-5.43, -1.78, 54.9], [-4.37, 3.73, 51.68], [-0.13, 0.06, 50.06], [-5.43, -1.78, 48.43], [-4.36, 3.74, 45.26], [-0.12, 0.06, 43.65], [-5.4, -1.79, 42.02], [-4.37, 0.05, 64.59], [-0.13, 3.73, 62.97], [-5.43, 1.89, 61.34], [-4.37, 0.06, 58.16], [-0.13, 3.73, 56.54], [-5.43, 1.9, 54.9], [-4.37, 0.06, 51.68], [-0.13, 3.73, 50.06], [-5.43, 1.9, 48.43], [-4.37, 0.06, 45.25], [-0.13, 3.73, 43.63], [-5.46, 1.89, 42.01]], "relaxed_positions_A": [[-2.12, 1.23, 7.09], [-4.24, 0.0, 8.79], [-4.24, 2.45, 10.81], [-2.12, 1.22, 12.47], [-4.24, 0.0, 14.19], [-4.24, 2.45, 15.91], [-2.12, 1.22, 17.57], [-4.24, 0.0, 19.6], [-4.24, 2.45, 21.3], [-2.12, 1.22, 24.41], [-4.24, 0.0, 26.11], [-4.24, 2.45, 28.14], [-2.12, 1.22, 29.8], [-4.24, 0.0, 31.52], [-4.24, 2.45, 33.24], [-2.12, 1.21, 34.9], [-4.25, 0.0, 36.92], [-4.22, 2.47, 38.62], [-4.24, -2.45, 7.09], [-6.36, -3.67, 8.79], [-6.36, -1.22, 10.81], [-4.24, -2.45, 12.47], [0.0, 0.0, 14.19], [0.0, 2.45, 15.91], [-4.24, -2.45, 17.57], [0.0, 0.0, 19.6], [0.0, 2.45, 21.3], [-4.24, -2.45, 24.41], [0.0, 0.0, 26.11], [0.0, 2.45, 28.14], [-4.24, -2.45, 29.8], [0.0, 0.0, 31.52], [0.0, 2.45, 33.24], [-4.26, -2.44, 34.89], [-0.0, 7.35, 36.93], [-0.04, 2.47, 38.61], [-6.36, 1.23, 7.09], [-2.12, 3.68, 8.79], [-2.12, -1.22, 10.81], [-6.36, 1.22, 12.47], [-2.12, 3.67, 14.19], [-2.12, 6.12, 15.91], [-6.36, 1.22, 17.57], [-2.12, 3.67, 19.6], [-2.12, 6.12, 21.3], [-6.36, 1.22, 24.41], [-2.12, 3.67, 26.11], [-2.12, 6.12, 28.14], [-6.36, 1.22, 29.8], [-2.12, 3.67, 31.52], [-2.12, 6.12, 33.24], [-6.36, 1.23, 34.9], [-2.13, 3.68, 36.91], [-2.12, 6.09, 38.62], [-1.18, 5.57, 64.61], [-3.3, -1.78, 62.99], [-2.24, 0.06, 61.37], [-1.18, 5.58, 58.18], [-3.31, -1.77, 56.56], [-2.24, 0.07, 54.93], [-1.18, 5.58, 51.71], [-3.31, -1.77, 50.08], [-2.24, 0.07, 48.45], [-1.19, 5.57, 45.28], [-3.3, -1.78, 43.66], [-2.25, 0.09, 42.03], [-1.18, 1.9, 64.61], [-3.3, 1.9, 62.99], [-2.24, 3.74, 61.37], [-1.18, 1.91, 58.18], [-3.31, 1.91, 56.56], [-2.24, 3.74, 54.93], [-1.18, 1.91, 51.71], [-3.31, 1.91, 50.08], [-2.24, 3.74, 48.45], [-1.19, 1.9, 45.28], [-3.32, 1.9, 43.65], [-2.25, 3.73, 42.01], [-4.36, 3.74, 64.61], [-0.12, 0.06, 62.99], [-5.43, -1.78, 61.37], [-4.37, 3.74, 58.18], [-0.12, 0.07, 56.56], [-5.43, -1.77, 54.93], [-4.37, 3.74, 51.71], [-0.12, 0.07, 50.08], [-5.43, -1.77, 48.45], [-4.36, 3.73, 45.28], [-0.13, 0.06, 43.67], [-5.41, -1.8, 42.04], [-4.36, 0.06, 64.61], [-0.12, 3.74, 62.99], [-5.43, 1.9, 61.37], [-4.37, 0.07, 58.18], [-0.12, 3.74, 56.56], [-5.43, 1.91, 54.93], [-4.37, 0.07, 51.71], [-0.12, 3.74, 50.08], [-5.43, 1.91, 48.45], [-4.37, 0.06, 45.27], [-0.13, 3.73, 43.65], [-5.46, 1.89, 42.03]], "largest_force_eV_per_A": 0.013}, "notes_on_the_results": {"warnings": ["In r²SCAN's narrower gaps the two crystals' bands overlap, so charge that passes between them may make the offsets too small."]}, "run_times": ["structure search with the learned potential PET-MAD and D3 (102 atoms): 126 s on 16 vCPUs (AMD EPYC).", "r²SCAN+rVV10 potentials and edges of a bulk crystal in our DFT code, 2 runs (3 to 9 atoms): 5 to 9 s each on 16 vCPUs (AMD EPYC, Intel Xeon).", "HSE06 band edges of a bulk crystal in our DFT code, 2 runs (3 to 9 atoms): 6 to 17 s each on 16 vCPUs (AMD EPYC).", "r²SCAN+rVV10 relaxation of a slab in our DFT code, 3 runs (48 to 102 atoms): 51 to 535 s each on 16 vCPUs (AMD EPYC, Intel Xeon).", "r²SCAN+rVV10 single point of a slab in our DFT code, 3 runs (48 to 102 atoms): 29 to 300 s each on 16 vCPUs (AMD EPYC, Intel Xeon)."]}